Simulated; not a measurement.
{"reaction": "RhF6 + CH3OH → Rh(CH3O)F5 + HF", "what": "Protolysis in the gas: the CH3O of CH3OH takes the place of F on Rh, and that leaves with its H.", "about": "One reaction of two uncharged molecules in the gas. The first is a precursor for atomic layer or chemical vapour deposition, a fragment of one or the product of its earlier exchanges, and the other a co-reactant, etchant, by-product or radical that it may meet. Such reactions run where doses overlap, and are only analogues of those on a surface. The reaction was listed by rule, so the same pair may react faster in another way, and its molecules may never have been made. Each is taken as a monomer, though some, such as BH3 and many of Al's, dimerise. Formulas show which atoms are joined, and no multiple bonds.", "method": {"program": "PySCF 2.15.1, in Gaussian basis sets with density fitting. Elements beyond Kr have scalar-relativistic core potentials, and lighter ones no relativity.", "search": "The learned potential OrbMol-v2 searched each molecule's shapes, conformers and spins. It sought the path from random guesses with the bonds half made, and by drawing the free molecules together, and followed each saddle down on both sides. Isomers of one complex are taken to interconvert freely.", "structures": "The lowest few forms of each molecule and the lowest path's saddles were relaxed in ωB97X-D3(BJ), in def2-TZVP with def2-SVP on C and H. So were that path's intermediates, and the reactants' complex and the deepest one where the potential binds them by over 34 kJ/mol, in one whole spin. That functional also gave the harmonic vibrations (by finite differences), the dipoles, the Mayer bond orders and the Hirshfeld charges, whose free atoms are spherical, spin-restricted Hartree–Fock ones.", "energies": "Single points on those structures in def2-TZVPD, with no counterpoise correction. ωB97M-V is the main method, and each molecule has the spin that is lowest in it. Open shells are unrestricted, and so is a singlet saddle, pair's complex or molecule with a partly filled d shell, where ωB97X-D3(BJ) finds that lower. Those states were tested for stability only in that functional, from which the others start. The d⁰ molecules of Cr, Ru and Os were tested too, unless a doubt says otherwise, but are taken as open shells only where all four functionals prefer that by 8 kJ/mol or more, since exact exchange favours it. Other singlet molecules are restricted and untested. r²SCAN has no exact exchange, and usually puts barriers too low. Spin–orbit coupling is left out, but for the levels of free O, OH and halogen atoms, which are from separate first-order PBE0 runs in our DFT code.", "thermal_terms": "Ideal gases at 1 bar, of rigid rotors with unscaled harmonic vibrations, each in one conformer. The entropy of modes under about 100 cm⁻¹ is damped by Grimme's formula. All the methods share these terms.", "rates": "Transition-state theory from the free reactants over each saddle, with Eckart's tunnelling. That is in series with their meeting, as hard spheres 5 Å across, and with the products' parting, by detailed balance with such a meeting (or for a single product, with its falling apart at kT/h). They're forward rates, in the limit of high pressure, with any complex in a steady state. An error of 10 kJ/mol changes one eightfold at 300 °C. The shared entropies' error can be tenfold too, and isn't in the spread."}, "known_errors": ["Against measurements on small molecules, ωB97M-V missed three of our five marks. Its reaction enthalpies are off by 7 kJ/mol on average (8%) in 27 cases with no transition metal, which passed, and by 20 (24%) in 14 with one, which missed. Its 16 rates of abstraction are off threefold on average, which passed. Its 12 other rates are off twentyfold, and their changes between like cases by 106%, which missed. The worst are its only two of transition metals: Ti(NMe2)4 with NH3 is ten million times too slow, for no known reason, and Fe(CO)4 with H2, which changes spin, 20,000 times too fast. Its 20 activation energies are off by 7 kJ/mol (42%), which missed. In that order CCSD(T), which lacks that Ti case, is off by 6%, 16%, elevenfold, eightfold and 21%. Four more cases have no calculated rate. Nearly all the rates are of silanes and germanes, and none is of Mo, W, Ru, Rh or Ir, nor of an exchange between centres, a silylation, an addition to an oxo or a transfer of O.", "In 47 random cases with a rate, most of them small, a separate search from other random starts gave one over ten times higher in 1 (2%), by 300,000 times, and over ten times lower in 2.", "DFT refines only the potential's lowest saddle for a stage, unless that fails. "], "molecules": {"RhF6": {"spin": "quartet", "reacting_bonds": ["Rh–F 1.81 Å, order 0.90"], "charges_e": ["Rh +1.05"], "dipole_D": 0.0, "symmetry_number": 24}, "CH3OH": {"spin": "singlet", "reacting_bonds": ["H–O 0.96 Å, order 0.98"], "dipole_D": 1.78, "symmetry_number": 1}, "Rh(CH3O)F5": {"spin": "doublet", "other_spins_over_it_kJ_mol": {"quartet": {"ωB97M-V": 0.1, "PW6B95-D3(BJ)": -3.1, "PBE0-D3(BJ)": -4.7, "r²SCAN-D4": -21.4}}, "reacting_bonds": ["Rh–O 2.04 Å, order 0.51"], "charges_e": ["Rh +0.89"], "dipole_D": 6.31, "symmetry_number": 1}, "HF": {"spin": "singlet", "reacting_bonds": ["H–F 0.93 Å, order 0.97"], "dipole_D": 1.9, "symmetry_number": 1}}, "reaction_enthalpy_at_298_K_kJ_mol": {"ωB97M-V": -141.9, "PW6B95-D3(BJ)": -125.0, "PBE0-D3(BJ)": -111.3, "r²SCAN-D4": -63.8, "range": "78.1 kJ/mol, 71% of their mean size", "signs": "agree"}, "of_which_zero_point_kJ_mol": -13.7, "reaction_entropy_at_298_K_J_mol_K": 6.0, "ωB97M-V_reaction_free_energy_at_1_bar_kJ_mol": {"100 °C": -144.0, "200 °C": -144.7, "300 °C": -145.8, "400 °C": -146.9}, "paths": [{"whole_spin": "doublet", "tries": 192, "path": "The lowest found. A lower one may exist.", "stages": [{"imaginary_mode_cm-1": "183i", "enthalpy_over_the_free_reactants_at_298_K_kJ_mol": {"ωB97M-V": 5.9, "PW6B95-D3(BJ)": 28.3, "PBE0-D3(BJ)": 54.4, "r²SCAN-D4": 101.5, "range": "95.6 kJ/mol, 201% of their mean size", "signs": "agree"}, "of_which_zero_point_kJ_mol": -11.0, "entropy_at_298_K_J_mol_K": -109.9, "parting": ["Rh–F 2.19 Å, order 0.27", "H–O 2.33 Å, order 0.00"], "forming": ["Rh–O 2.50 Å, order 0.29", "H–F 0.94 Å, order 0.91"], "charge_on_the_first_reactants_atoms_e": -0.41, "spin_on_them": -0.05, "structure_Å": "Rh 0.00 0.00 0.00; F -0.23 -1.09 -1.45; F 0.07 1.25 1.80; F 0.67 1.31 -1.14; F -1.53 0.97 -0.38; F 0.14 -1.58 1.00; F 1.83 -0.15 0.23; C -2.79 -1.53 0.73; H -3.07 -1.14 -0.27; H -2.15 -2.42 0.53; H -3.69 -1.80 1.32; O -2.02 -0.58 1.35; H -0.77 1.18 2.22"}]}, {"whole_spin": "quartet", "tries": 240, "path": "The lowest that one search found. A lower one may exist.", "another_search": "Those tries were in two searches, and the other's path is 0.0 powers of ten slower at 300 °C in ωB97M-V.", "stages": [{"imaginary_mode_cm-1": "108i", "enthalpy_over_the_free_reactants_at_298_K_kJ_mol": {"ωB97M-V": -67.5, "PW6B95-D3(BJ)": -48.7, "PBE0-D3(BJ)": -30.0, "r²SCAN-D4": 16.7, "range": "84.2 kJ/mol, 207% of their mean size", "signs": "differ"}, "of_which_zero_point_kJ_mol": -9.5, "entropy_at_298_K_J_mol_K": -111.9, "parting": ["Rh–F 2.38 Å, order 0.28", "H–O 3.43 Å, order 0.00"], "forming": ["Rh–O 2.90 Å, order 0.12", "H–F 0.95 Å, order 0.88"], "charge_on_the_first_reactants_atoms_e": -0.24, "spin_on_them": 2.0, "structure_Å": "Rh 0.00 0.00 0.00; F 0.75 1.51 -0.64; F -1.61 0.73 0.33; F -0.51 -0.36 -1.74; F -0.79 -1.54 1.63; F 0.53 0.46 1.76; F 1.50 -0.99 -0.16; C 0.11 -3.38 -1.41; H 0.54 -2.69 -2.16; H 0.96 -3.63 -0.74; H -0.29 -4.30 -1.89; O -0.82 -2.70 -0.66; H -0.38 -0.96 2.25"}], "lowest_complexes_found": [{"what": "the reactants' complex", "enthalpy_over_the_free_reactants_at_298_K_kJ_mol": {"ωB97M-V": -156.1, "PW6B95-D3(BJ)": -131.9, "PBE0-D3(BJ)": -123.7, "r²SCAN-D4": -68.7, "range": "87.4 kJ/mol, 73% of their mean size", "signs": "agree"}, "entropy_at_298_K_J_mol_K": -120.5, "parting": ["Rh–F 2.04 Å, order 0.39", "H–O 1.30 Å, order 0.40"], "forming": ["Rh–O 3.71 Å, order 0.00", "H–F 1.08 Å, order 0.60"], "charge_on_the_first_reactants_atoms_e": -0.42, "spin_on_them": 2.0}]}], "rates": {"whole_spin": "quartet", "°C": [100, 200, 300, 400], "log10_rate_constant_cm3_per_molecule_and_s": {"ωB97M-V": [-9.4, -9.3, -9.3, -9.3], "PW6B95-D3(BJ)": [-9.4, -9.3, -9.3, -9.3], "PBE0-D3(BJ)": [-9.4, -9.5, -9.7, -9.9], "r²SCAN-D4": [-14.7, -14.1, -13.7, -13.4], "range": [5.3, 4.8, 4.4, 4.1]}, "ωB97M-V_log10_chance_per_collision": [0.0, 0.0, 0.0, 0.0], "ωB97M-V_limited_at_300_°C_by": "the reactants' meeting, so this is only a ceiling, and the need to line up can make the real rate far lower", "ωB97M-V_tunnelling_factor_at_the_highest_saddle": [1.0, 1.0, 1.0, 1.0]}, "doubts": ["Some of these results are doubtful; see the notes after them."], "notes_on_the_results": {"doubts": ["Rh(CH3O)F5 mixes spins (⟨S²⟩ is 1.74 in ωB97M-V, for 0.75), so one determinant describes it poorly, and nothing was projected out.", "Rh(CH3O)F5 is lower as a quartet in PW6B95-D3(BJ) (3 kJ/mol) and PBE0-D3(BJ) (5 kJ/mol) and r²SCAN-D4 (21 kJ/mol), but every method's values are for the doublet.", "The doublet saddle mixes spins (⟨S²⟩ is 1.17 in ωB97M-V, for 0.75), so one determinant describes it poorly, and nothing was projected out.", "On the potential the doublet saddle's descent towards the products stops in a strained form, about 54 kJ/mol over them. The way between the two wasn't sought, so the barrier may be higher.", "The quartet saddle has a second imaginary mode, of 79i cm⁻¹, which is counted as real. A lower structure may lie near.", "The rate is the quartet path's, which the products in their lowest spins can reach only by a change of spin. That crossing wasn't calculated, and can make it far slower, unless they can first form in that spin at little cost.", "Its highest saddle lies below the free reactants in electronic energy, where transition-state theory overstates the rate. No barrier was sought on the way into the complex before it."]}, "run_times": ["search over shapes, conformers and spins, with the learned potential OrbMol-v2, 4 runs (2 to 11 atoms): 12 to 63 s each on 4 vCPUs (AMD EPYC, Intel Xeon).", "ωB97X-D3(BJ) relaxations and vibrations, and single points in four functionals, in PySCF (7 atoms): 8,030 s on 16 vCPUs (AMD EPYC).", "ωB97X-D3(BJ) relaxations and vibrations, and single points in four functionals, in PySCF, 2 runs (2 to 6 atoms): 10 to 31 s each on 4 vCPUs (AMD EPYC).", "ωB97X-D3(BJ) relaxations and vibrations, and single points in four functionals, in PySCF (11 atoms): 5,044 s on 8 vCPUs (AMD EPYC).", "search for a reaction's path, with the learned potential OrbMol-v2, 4 runs (13 atoms): 361 to 727 s each on 16 vCPUs (AMD EPYC).", "ωB97X-D3(BJ) saddle search and vibrations, and single points in four functionals, in PySCF, 4 runs (13 atoms): 6,614 to 13,775 s each on 8 vCPUs (AMD EPYC, Intel Xeon).", "ωB97X-D3(BJ) relaxation of a complex, its vibrations, and single points in four functionals, in PySCF, 2 runs (13 atoms): 3,549 to 3,713 s each on 8 vCPUs (AMD EPYC)."]}